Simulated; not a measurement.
{"formula": "Ag2ScF5", "space_group": "Pnma", "property": "Bader charges", "method": {"name": "r²SCAN, with Bader's analysis of the density", "program": "our DFT code", "known_error": "In our tests on over 100 crystals, our DFT code's and VASP's mean charges of an element differed by 0.01 e in the median, and by about 0.3 e at most, in perchlorates, where our DFT code's match a calculation with all the electrons."}, "notes": ["A Bader charge is not an oxidation state: in a salt it's usually smaller, and in an alloy it also counts how the atoms share the space.", "Our own script averages the atoms' charges, and gives any maximum of the density on a bond between two like atoms of a non-metal or metalloid to those atoms.", "The remaining notes are on the crystal's structure and ground state.", "r²SCAN puts Cu's and Ag's filled d levels too high, so such a compound's gap is typically 1 to 2 eV too narrow, and can close."], "structure": {"cell": {"a": 10.161, "b": 6.65, "c": 6.159}, "sites": [["Ag", "8d", 0.172, 0.0031, 0.0391], ["Sc", "4c", 0.0042, 0.25, 0.5693], ["F", "4c", 0.017, 0.25, 0.9031], ["F", "4c", 0.1662, 0.25, 0.3781], ["F", "4c", 0.3095, 0.25, 0.8334], ["F", "8d", 0.0745, 0.5405, 0.6507]], "relaxed_in": "r²SCAN", "starting_structure": "a guess, made by putting other elements into another crystal's structure, and relaxing or resizing it with learned potentials"}, "values": {"mean_charges_e": {"Ag": 0.8, "Sc": 2.24, "F": -0.77}, "mean_basin_volumes_Å3": {"Ag": 17.5, "Sc": 8.1, "F": 12.2}}, "ground_state": {"method": "r²SCAN", "program": "our DFT code", "energy_above_hull_meV_per_atom": 0, "magnetic_order": "none"}, "run_times": {"this_property": ["Our DFT code, r²SCAN single point with Bader charges (32 atoms, 90 k-points): 15 s on 16 vCPUs (AMD EPYC)."]}}